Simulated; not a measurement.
{"formula": "LaYRu4P4", "space_group": "P4/mmm", "property": "phonon spectrum", "method": {"name": "harmonic phonons by finite displacements in r²SCAN", "program": "The DFT code for the forces and phonopy 4.13 for the interpolation, with our own scripts for the force constants and sums", "known_error": "In our tests on crystals that r²SCAN makes metals without moments, the entropy at 298 K was typically 2% from the measured one and at worst 13% too low (13 crystals), the highest optical frequency at Γ, without any longitudinal shift, typically 4% and at worst 14% (14), and the zone's boundary wasn't tested."}, "notes": ["The force constants are from frozen waves at 7 distinct wavevectors, on a superlattice that is at least 11 Å across.", "The electrons are smeared by 0.15 eV, which weakens any anomaly that comes from the Fermi surface.", "The sums over the modes are given whether or not the crystal survives to each temperature, and leave out anharmonicity, thermal expansion and the electrons' part.", "The k-points can move a metal's low modes far: in our tests a denser mesh raised one by half in one metal, and made a large imaginary one real in another.", "An instability that the Fermi surface causes between the calculated wavevectors could be missed, as could a weak one to a uniform strain.", "The Debye temperature is that of a Debye spectrum with the same mean frequency, and can lie far from the usual one, which rests on the sound waves.", "The dispersion's lines are in the reciprocal axes of the conventional cell, and run from Γ up to the wave that doubles the primitive cell. A point with * is interpolated, which is least sure for the lowest branches, and can make a real mode imaginary."], "values": {"has_imaginary_modes": false, "highest_frequency_cm-1": 405, "optical_frequencies_at_gamma_cm-1": [74, 74, 79, 79, 111, 115, 126, 126, 149, 168, 172, 222, 222, 229, 229, 324, 325, 325, 336, 336, 348, 361, 361, 362, 362, 375, 405], "frequencies_at_zone_boundary_cm-1": {"Z": [38, 38, 54, 54, 63, 77, 87, 87, 122, 126, 126, 149, 166, 168, 221, 221, 231, 231, 318, 329, 329, 333, 333, 342, 362, 362, 362, 362, 389, 397], "R": [65, 80, 100, 104, 107, 116, 121, 130, 147, 156, 176, 177, 181, 187, 226, 227, 227, 231, 311, 323, 336, 342, 342, 342, 351, 352, 360, 364, 378, 397], "X": [80, 80, 89, 96, 105, 118, 122, 131, 149, 157, 174, 177, 183, 187, 225, 227, 228, 233, 313, 323, 336, 341, 344, 347, 352, 352, 354, 366, 377, 397], "M": [87, 87, 96, 107, 107, 107, 107, 137, 138, 138, 172, 173, 175, 180, 207, 208, 214, 221, 325, 336, 341, 341, 342, 342, 349, 354, 397, 397, 402, 402], "A": [93, 93, 95, 95, 102, 115, 115, 134, 134, 137, 172, 173, 176, 177, 201, 206, 219, 224, 328, 337, 341, 341, 344, 344, 346, 351, 395, 395, 405, 405]}, "dispersion_cm-1": {"(ζ, 0, 0)": {"ζ = 0": [0, 0, 0, 74, 74, 79, 79, 111, 115, 126, 126, 149, 168, 172, 222, 222, 229, 229, 324, 325, 325, 336, 336, 348, 361, 361, 362, 362, 375, 405], "ζ = 1/4*": [55, 68, 77, 98, 98, 103, 120, 123, 130, 139, 139, 160, 166, 173, 212, 216, 242, 245, 317, 327, 334, 339, 341, 346, 356, 357, 358, 363, 378, 384], "ζ = 1/2": [80, 80, 89, 96, 105, 118, 122, 131, 149, 157, 174, 177, 183, 187, 225, 227, 228, 233, 313, 323, 336, 341, 344, 347, 352, 352, 354, 366, 377, 397]}, "(ζ, ζ, 0)": {"ζ = 0": [0, 0, 0, 74, 74, 79, 79, 111, 115, 126, 126, 149, 168, 172, 222, 222, 229, 229, 324, 325, 325, 336, 336, 348, 361, 361, 362, 362, 375, 405], "ζ = 1/4*": [70, 76, 84, 100, 102, 103, 108, 115, 142, 151, 155, 159, 185, 189, 226, 226, 230, 232, 312, 325, 332, 334, 337, 346, 357, 362, 364, 368, 388, 390], "ζ = 1/2": [87, 87, 96, 107, 107, 107, 107, 137, 138, 138, 172, 173, 175, 180, 207, 208, 214, 221, 325, 336, 341, 341, 342, 342, 349, 354, 397, 397, 402, 402]}, "(0, 0, ζ)": {"ζ = 0": [0, 0, 0, 74, 74, 79, 79, 111, 115, 126, 126, 149, 168, 172, 222, 222, 229, 229, 324, 325, 325, 336, 336, 348, 361, 361, 362, 362, 375, 405], "ζ = 1/4*": [23, 23, 35, 64, 64, 85, 85, 97, 120, 126, 126, 149, 167, 170, 221, 221, 230, 230, 321, 327, 327, 335, 335, 344, 361, 361, 362, 362, 381, 402], "ζ = 1/2": [38, 38, 54, 54, 63, 77, 87, 87, 122, 126, 126, 149, 166, 168, 221, 221, 231, 231, 318, 329, 329, 333, 333, 342, 362, 362, 362, 362, 389, 397]}}, "density_of_states": {"bin_width_cm-1": 25, "percent_of_modes": [0, 1, 4, 10, 11, 8, 7, 5, 9, 6, 0, 0, 5, 16, 11, 8, 1]}, "mean_frequency_cm-1": 229, "mean_frequency_by_element_cm-1": {"La": 93, "Y": 135, "Ru": 195, "P": 320}, "debye_temperature_of_the_mean_frequency_K": 439, "widest_gap_cm-1": 63, "branch_groups": [{"branches": 18, "range_cm-1": [0, 248], "kinetic_energy_percent": {"Ru": 54, "La": 17, "Y": 17, "P": 13}}, {"branches": 12, "range_cm-1": [311, 405], "kinetic_energy_percent": {"P": 81, "Ru": 19}}], "zero_point_energy_meV_per_atom": 42.5, "vibrational_free_energy_meV_per_atom": {"50 K": 42, "100 K": 40, "200 K": 25, "298 K": 1, "600 K": -113, "1000 K": -322}, "vibrational_entropy_J_per_K_mol_atoms": {"50 K": 2.2, "100 K": 8.0, "200 K": 19.1, "298 K": 27.5, "600 K": 43.8, "1000 K": 56.3}, "isochoric_heat_capacity_J_per_K_mol_atoms": {"50 K": 5.0, "100 K": 12.1, "200 K": 19.5, "298 K": 22.2, "600 K": 24.2, "1000 K": 24.7}, "isochoric_specific_heat_at_298_K_J_per_g_K": 0.293, "mean_on_site_force_constant_N_per_m": {"La": 74, "Y": 102, "Ru": 271, "P": 198}, "rms_displacement_along_one_axis_at_298_K_Å": {"La": 0.084, "Y": 0.077, "Ru": 0.064, "P": 0.07}, "rms_displacement_along_one_axis_at_0_K_Å": {"La": 0.037, "Y": 0.039, "Ru": 0.033, "P": 0.045}, "rms_displacement_by_axis_at_298_K_Å": {"La": {"c": 0.08, "perpendicular to c": 0.086}, "Y": {"c": 0.072, "perpendicular to c": 0.079}, "Ru": {"c": 0.083, "perpendicular to c": 0.052}, "P": {"c": 0.077, "perpendicular to c": 0.066}}}, "structure": {"cell": {"a": 4.028, "c": 10.289}, "sites": [["La", "1a", 0, 0, 0], ["Y", "1d", 0.5, 0.5, 0.5], ["Ru", "4i", 0, 0.5, 0.2688], ["P", "2g", 0, 0, 0.3807], ["P", "2h", 0.5, 0.5, 0.1544]], "relaxed_in": "r²SCAN", "starting_structure": "a guess, made by putting other elements into another crystal's structure, and relaxing or resizing it with learned potentials"}, "ground_state": {"method": "r²SCAN", "program": "dft", "energy_above_hull_meV_per_atom": 0, "magnetic_order": "none"}, "notes_on_the_results": {"notes": ["The zone's boundary is listed only where a wave doubles the cell. The softest mode there has 64% of its kinetic energy on Ru, 19% on P and 16% on Y, and moves the atoms mostly perpendicular to c."]}, "run_times": {"this_property": ["r²SCAN single point (10 atoms, 576 k-points): 31 s on 4 vCPUs (Intel Xeon).", "r²SCAN single point, 40 runs: from 14 s (10 atoms, 576 k-points) to 8.3 min (40 atoms, 144 k-points) on 16 vCPUs, summing to 73 min.", "phonopy, phonon spectrum and thermal properties from given force constants (10 atoms): 2 s on 4 vCPUs (AMD EPYC).", "phonopy, phonon density of states from given force constants (10 atoms): 2 s on 4 vCPUs (AMD EPYC).", "phonopy, phonon dispersion from given force constants (10 atoms): 2 s on 4 vCPUs (AMD EPYC).", "Together these used 19 vCPU-hours."]}}